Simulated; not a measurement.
{"series": "Paramagnetic interstitials in α-Al₂O₃, at the charge -1", "what_changes": "what is there (a small v is a vacancy)", "about": "These values are gathered from the members' own records, and the series may have further members that aren't given here. A pair of members is compared in the methods that have both. The methods disagree on it if two put it in opposite orders, each by more than any stated margin, and it's otherwise too close to tell if one is within that margin. Signs are counted likewise. A percentage is null where the mean size is within the margin. Agreement between methods doesn't show that they're right.", "quantities": [{"quantity": "the principal hyperfine coupling of ²⁷Al, for the shell and along the axis where it's largest in HSE06, in MHz", "methods_and_checks": ["These are calculated by DFT in VASP, in HSE06, a dielectric-dependent PBE0, r²SCAN and PBEsol, all at HSE06's static structure, with no spin–orbit coupling. Even in the hybrids, a small isotropic part can be off by tens of per cent or more for that reason, as each record's tests on radicals show. Each cell has one k-point. For the same spin density a coupling goes as 1/S. Against measured couplings, HSE06's median error in size was 7% for nuclei other than transition-metal guests' own, which passed our check, and 39% for those, which missed it: d³ and d⁵ ions were too small, and the d⁷ and d⁸ ions of Co, Ni and Cu too large."], "members": [{"member": "Fe_i, S = 1/2", "note": "never the lowest charge", "HSE06": -332.0, "DD-PBE0": -410.0, "r²SCAN": -240.0, "PBEsol": -148.0}, {"member": "Ni_i, S = 1/2", "note": "its own record has a further note; never the lowest charge", "HSE06": 482.0, "DD-PBE0": 527.0, "r²SCAN": 403.0, "PBEsol": 322.0}, {"member": "O_i, S = 1/2", "note": "never the lowest charge", "HSE06": -34.4, "DD-PBE0": -37.3, "r²SCAN": -29.4, "PBEsol": -25.2}, {"member": "Pt_i, S = 1/2", "note": "never the lowest charge", "HSE06": 198.0, "DD-PBE0": 202.0, "r²SCAN": 196.0, "PBEsol": 183.0}, {"member": "Ru_i, S = 1/2", "note": "never the lowest charge", "HSE06": 36.5, "DD-PBE0": 34.5, "r²SCAN": 39.0, "PBEsol": 46.1}, {"member": "Ta_i, S = 1", "note": "another state is close; the PAW file's error in its metal's a is large; never the lowest charge", "HSE06": 58.8, "DD-PBE0": 57.9, "r²SCAN": 64.3, "PBEsol": 70.1}], "agreement": {"margin": 1.0, "all methods": {"on_each_member's_sign": {"agree": 6, "disagree": 0}, "on_each_pair's_order": {"agree": 15, "disagree": 0}}, "DD-PBE0 against HSE06": {"on_each_member's_sign": {"agree": 6, "disagree": 0}, "on_each_pair's_order": {"agree": 15, "disagree": 0}, "mean_difference": -5.8, "mean_absolute_difference_as_percent_of_the_mean_size": 11.6, "mean_absolute_difference_in_changes_between_members_as_percent_of_their_mean_size": 13.3}, "r²SCAN against HSE06": {"on_each_member's_sign": {"agree": 6, "disagree": 0}, "on_each_pair's_order": {"agree": 15, "disagree": 0}, "mean_difference": 4.0, "mean_absolute_difference_as_percent_of_the_mean_size": 16.3, "mean_absolute_difference_in_changes_between_members_as_percent_of_their_mean_size": 18.4}, "PBEsol against HSE06": {"on_each_member's_sign": {"agree": 6, "disagree": 0}, "on_each_pair's_order": {"agree": 15, "disagree": 0}, "mean_difference": 6.52, "mean_absolute_difference_as_percent_of_the_mean_size": 34.1, "mean_absolute_difference_in_changes_between_members_as_percent_of_their_mean_size": 37.6}}}, {"quantity": "the principal hyperfine coupling of ¹⁷O, for the shell and along the axis where it's largest in HSE06, in MHz", "methods_and_checks": ["These are calculated by DFT in VASP, in HSE06, a dielectric-dependent PBE0, r²SCAN and PBEsol, all at HSE06's static structure, with no spin–orbit coupling. Even in the hybrids, a small isotropic part can be off by tens of per cent or more for that reason, as each record's tests on radicals show. Each cell has one k-point. For the same spin density a coupling goes as 1/S. Against measured couplings, HSE06's median error in size was 7% for nuclei other than transition-metal guests' own, which passed our check, and 39% for those, which missed it: d³ and d⁵ ions were too small, and the d⁷ and d⁸ ions of Co, Ni and Cu too large."], "members": [{"member": "Fe_i, S = 1/2", "note": "never the lowest charge", "HSE06": 67.1, "DD-PBE0": 83.0, "r²SCAN": 57.3, "PBEsol": 25.9}, {"member": "Ni_i, S = 1/2", "note": "its own record has a further note; never the lowest charge", "HSE06": -228.0, "DD-PBE0": -238.0, "r²SCAN": -215.0, "PBEsol": -182.0}, {"member": "O_i, S = 1/2", "note": "never the lowest charge", "HSE06": -228.0, "DD-PBE0": -235.0, "r²SCAN": -250.0, "PBEsol": -199.0}, {"member": "Pt_i, S = 1/2", "note": "never the lowest charge", "HSE06": -168.0, "DD-PBE0": -172.0, "r²SCAN": -165.0, "PBEsol": -153.0}, {"member": "Ru_i, S = 1/2", "note": "never the lowest charge", "HSE06": -99.6, "DD-PBE0": -99.7, "r²SCAN": -103.0, "PBEsol": -101.0}, {"member": "Ta_i, S = 1", "note": "another state is close; the PAW file's error in its metal's a is large; never the lowest charge", "HSE06": -26.6, "DD-PBE0": -26.6, "r²SCAN": -29.3, "PBEsol": -27.1}], "agreement": {"margin": 1.0, "all methods": {"on_each_member's_sign": {"agree": 6, "disagree": 0}, "on_each_pair's_order": {"agree": 14, "disagree": 1}}, "DD-PBE0 against HSE06": {"on_each_member's_sign": {"agree": 6, "disagree": 0}, "on_each_pair's_order": {"agree": 14, "disagree": 0, "too_close_to_tell": 1}, "mean_difference": -0.867, "mean_absolute_difference_as_percent_of_the_mean_size": 4.5, "mean_absolute_difference_in_changes_between_members_as_percent_of_their_mean_size": 7.2}, "r²SCAN against HSE06": {"on_each_member's_sign": {"agree": 6, "disagree": 0}, "on_each_pair's_order": {"agree": 14, "disagree": 0, "too_close_to_tell": 1}, "mean_difference": -3.65, "mean_absolute_difference_as_percent_of_the_mean_size": 6.6, "mean_absolute_difference_in_changes_between_members_as_percent_of_their_mean_size": 10.0}, "PBEsol against HSE06": {"on_each_member's_sign": {"agree": 6, "disagree": 0}, "on_each_pair's_order": {"agree": 14, "disagree": 0, "too_close_to_tell": 1}, "mean_difference": 7.82, "mean_absolute_difference_as_percent_of_the_mean_size": 16.3, "mean_absolute_difference_in_changes_between_members_as_percent_of_their_mean_size": 25.3}}}]}